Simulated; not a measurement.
{"material": "Fm-3m PbS(110) on I4/mmm Th₂N₂Te(103)", "family": "junctions of semiconductors and insulators", "design": {"substrate": "Th2N2Te", "film": "PbS", "fit": 1}, "method": "One abrupt interface between two stoichiometric slabs in vacuum, at 0 K, with the film strained to the substrate. Indices are on the axes of each space group's standard setting. Each crystal was relaxed beforehand in r²SCAN+rVV10 in VASP. The learned potential PET-MAD ranked its faces and endings, and with D3 chose the arrangement, and but for magnetic metals and some other magnets set the film's thinning and inner displacements and each slab's far face, which DFT holds as they are. r²SCAN+rVV10 in our DFT code (PAW, 480 eV, dipole correction) relaxed up to 6 Å on each side of the interface, and the same atoms of each slab alone, for up to three pairs of endings. The values are those of the pair with the highest work of separation less the cost of its two cuts, which is the potential's less what the bare slabs gain in DFT. Band edges are those of the unstrained bulk crystals in HSE06, plus any spin–orbit shift, lined up by the atoms' potentials in each slab's middle, and followed to the interface along any field there. The spin–orbit shifts of PbS are HSE06's own, on that build. They're how far the whole zone's edges move, against the mean potential, when the coupling is turned on. The spin–orbit shifts of Th₂N₂Te are from r²SCAN in VASP.", "check_against_measurements": {"summary": "The valence offsets were compared with published measurements on 103 pairs, whatever face was measured, and the conduction offsets on 40, many of them derived from measured gaps. They were 0.91 and 0.93 eV off (root mean square). Half of the valence offsets were within 0.38 eV, but 19 missed by over 1 eV, and the worst by 3.9 eV. Sorted afterwards, those with a face that is said to be made neutral by a partly filled plane, or with a warning of a field, did no better than predicting no change, and those with a gap of over 6 eV were about 1.2 eV off. The work and the dipole are unchecked. About a fifth of the library was added after this comparison: most of its magnets, ordered alloys and semimetals, every crystal of over 24 atoms, and those with Pr, Nd or a noble gas.", "properties": {"valence offset": {"bar": "missed, with a mean error in a change of 0.92 eV, against a bar of 0.35 and 1.76 for predicting no change", "least_change_taken_as_resolved": "0.95 eV"}, "conduction offset": {"bar": "missed, with a mean error in a change of 0.70 eV, against a bar of 0.35 and 1.42 for predicting no change", "least_change_taken_as_resolved": "0.95 eV"}}}, "known_limit": "Our DFT code often warns that a k-mesh, which is shifted off Γ, lacks the crystal's symmetry. For 107 bulk crystals with that warning, the HSE06 gaps were within 0.1 eV of VASP's. Its effect on the slabs is untested.", "warnings": ["Nothing tests how far the two crystals would react in time, or whether this interface could be grown. Other faces, endings or oxygen contents can give very different values."], "caution": "Some of these results are doubtful; see the notes after them.", "substrate": {"formula": "Th2N2Te", "space_group": "I4/mmm", "lattice_lengths_A": [4.096, 4.096, 13.086], "face": "(103)", "cells_in_the_ending": 1, "outer_planes_before_relaxing": "N, Th₂Te at 0.7 Å, N at 1.5 Å, N at 3.0 Å", "on_the_relaxed_bare_face": "each element's outermost atom lies at a depth of 0.0 Å for N, 0.7 Å for Th and 0.7 Å for Te", "hse06_gap_eV": 2.05, "r2scan_rvv10_gap_without_spin_orbit_coupling_eV": 1.98, "spin_orbit_coupling_included": true, "bare_ionisation_energy_eV": 4.38, "bare_electron_affinity_eV": 2.33}, "film": {"formula": "PbS", "space_group": "Fm-3m", "lattice_lengths_A": [5.944, 5.944, 5.944], "face": "(110)", "cells_in_the_ending": 1, "outer_planes_before_relaxing": "PbS, PbS at 2.1 Å", "on_the_relaxed_bare_face": "each element's outermost atom lies at a depth of 0.0 Å for Pb and 0.1 Å for S", "note": "The lattice lengths are the unstrained crystal's, and the bare levels the strained film's.", "hse06_gap_eV": 0.3, "r2scan_rvv10_gap_without_spin_orbit_coupling_eV": 0.59, "spin_orbit_coupling_included": true, "bare_ionisation_energy_eV": 4.62, "bare_electron_affinity_eV": 4.32}, "fit": "3 cells of PbS(110) on 2 of Th₂N₂Te(103), with [1-10] along [010], in 73.5 Å² and 136 atoms; the film is strained by +0.7% and −2.5% in the plane and +1.7% along its normal", "values": {"valence_offset_eV": -0.08, "conduction_offset_eV": -1.83, "work_of_separation_J_per_m2": 0.85, "shortest_distance_across_A": 2.33, "interface_dipole_eV": 0.16, "alignment": "between types I and II, as the two valence edges are nearly level"}, "standard_errors": {}, "definitions": {"valence_offset_eV": "The film's valence edge less the substrate's.", "conduction_offset_eV": "The film's conduction edge less the substrate's.", "work_of_separation_J_per_m2": "The energy to part the interface into two relaxed slabs, with the film still strained.", "shortest_distance_across_A": "The shortest distance between an atom of the substrate and one of the film.", "interface_dipole_eV": "How far joining raises the film's levels against the substrate's, from where a common vacuum level puts them."}, "search": ["the learned potential PET-MAD, with D3's dispersion, relaxed 32 placings, and has a work of separation of 0.88 J/m² for this one", "Th₂N₂Te ends, before relaxing and in one cell of its face, in N, Th₂Te at 0.7 Å, N at 1.5 Å, N at 3.0 Å", "PbS ends, before relaxing and in one cell of its face, in PbS, PbS at 2.1 Å"], "other_endings": [], "bonding": "shortest distance across 2.33 Å (Pb–N, the film's atom first); contacts within 1.17 times their covalent radii and 0.7 Å of both atoms' shortest: Pb–N 1.4 per nm² at 2.33 Å, S–Th 5.4 per nm² at 2.88–3.20 Å, Pb–Te 1.4 per nm² at 3.19 Å, Pb–Th 1.4 per nm² at 3.62 Å", "structure": {"cell_A": [[4.096, 0.0, 0.0], [0.0, 17.951, 0.0], [0.0, 0.0, 56.0]], "symbols": "N Th Te Th N N Th Te Th N N Th Te Th N N Th Te Th N N Th Te Th N N Th Te Th N N Th Te Th N N Th Te Th N N Th Te Th N N Th Te Th N N Th Te Th N N Th Te Th N N Th Te Th N N Th Te Th N Pb S Pb S Pb S Pb S Pb S Pb S Pb S Pb S Pb S Pb S Pb S Pb S Pb S Pb S Pb S Pb S Pb S Pb S Pb S Pb S Pb S Pb S Pb S Pb S Pb S Pb S Pb S Pb S Pb S Pb S Pb S Pb S Pb S", "substrate_atoms": 70, "positions_from_the_learned_potential_A": [[2.05, 3.99, 6.59], [2.04, 1.73, 7.33], [2.05, 7.84, 7.34], [4.09, 4.74, 7.28], [4.09, 2.58, 8.05], [2.05, 1.25, 9.54], [4.09, 7.96, 10.23], [2.06, 5.01, 10.24], [4.09, 2.04, 10.35], [2.05, 8.82, 11.03], [0.0, 7.43, 12.49], [0.0, 5.2, 13.21], [2.05, 2.24, 13.24], [2.05, 8.26, 13.28], [2.05, 6.03, 13.99], [4.1, 4.63, 15.48], [0.0, 2.39, 16.19], [0.0, 8.41, 16.23], [2.05, 5.46, 16.26], [2.05, 3.22, 16.97], [4.1, 1.82, 18.47], [2.05, 8.56, 19.18], [0.0, 5.61, 19.21], [2.05, 2.65, 19.25], [2.05, 0.42, 19.96], [2.05, 8.03, 21.43], [2.05, 5.84, 22.16], [0.01, 2.9, 22.21], [4.09, 8.88, 22.21], [0.0, 6.67, 22.92], [2.06, 5.33, 24.45], [2.05, 3.09, 25.07], [0.01, 0.06, 25.0], [0.0, 6.21, 25.2], [0.01, 3.91, 25.84], [4.09, 12.96, 6.59], [4.09, 10.71, 7.33], [0.0, 16.82, 7.34], [2.04, 13.72, 7.28], [2.04, 11.56, 8.05], [4.1, 10.22, 9.54], [2.04, 16.93, 10.23], [0.01, 13.99, 10.24], [2.04, 11.02, 10.35], [4.1, 17.8, 11.03], [2.05, 16.41, 12.49], [2.05, 14.17, 13.21], [0.0, 11.22, 13.24], [0.0, 17.24, 13.28], [0.0, 15.0, 13.99], [2.05, 13.6, 15.48], [2.05, 11.37, 16.19], [2.05, 17.39, 16.23], [0.0, 14.43, 16.26], [0.0, 12.2, 16.97], [2.05, 10.8, 18.47], [0.0, 17.54, 19.18], [2.05, 14.58, 19.21], [0.0, 11.63, 19.25], [0.0, 9.39, 19.96], [0.0, 16.97, 21.42], [4.09, 14.77, 22.17], [2.05, 11.82, 22.15], [2.04, 17.77, 22.24], [2.05, 15.57, 22.94], [0.0, 14.14, 24.38], [4.1, 11.99, 25.07], [2.06, 9.06, 25.08], [2.05, 14.93, 25.28], [2.05, 12.67, 25.74], [0.02, 10.82, 49.41], [0.01, 7.51, 49.35], [2.06, 7.65, 47.47], [2.06, 10.63, 47.54], [0.01, 10.65, 45.12], [0.01, 7.43, 45.1], [2.06, 7.57, 43.07], [2.06, 10.57, 43.07], [0.02, 10.57, 40.93], [0.02, 7.57, 40.93], [2.06, 7.57, 38.8], [2.06, 10.57, 38.8], [0.02, 10.57, 36.66], [0.02, 7.57, 36.66], [2.06, 7.57, 34.52], [2.06, 10.57, 34.52], [0.01, 10.54, 32.29], [0.02, 7.66, 32.36], [2.06, 7.34, 30.14], [2.07, 10.3, 29.86], [0.02, 9.87, 27.98], [0.02, 7.19, 28.07], [0.02, 4.84, 49.41], [0.01, 1.53, 49.35], [2.06, 1.67, 47.47], [2.06, 4.65, 47.54], [0.01, 4.67, 45.12], [0.01, 1.45, 45.1], [2.06, 1.59, 43.07], [2.06, 4.58, 43.07], [0.02, 4.58, 40.93], [0.02, 1.59, 40.93], [2.06, 1.59, 38.8], [2.06, 4.58, 38.8], [0.02, 4.58, 36.66], [0.02, 1.59, 36.66], [2.06, 1.59, 34.52], [2.06, 4.58, 34.52], [0.01, 4.71, 32.46], [0.02, 1.62, 32.48], [2.07, 1.71, 30.61], [2.06, 4.47, 30.48], [0.01, 3.8, 28.19], [2.06, 1.92, 27.7], [0.02, 16.81, 49.41], [0.01, 13.49, 49.35], [2.06, 13.64, 47.47], [2.06, 16.62, 47.54], [0.01, 16.64, 45.12], [0.01, 13.41, 45.1], [2.06, 13.56, 43.07], [2.06, 16.55, 43.07], [0.02, 16.55, 40.93], [0.02, 13.56, 40.93], [2.06, 13.56, 38.8], [2.06, 16.55, 38.8], [0.02, 16.55, 36.66], [0.02, 13.56, 36.66], [2.06, 13.56, 34.52], [2.06, 16.55, 34.52], [0.01, 16.41, 32.39], [0.01, 13.58, 32.09], [2.07, 13.87, 29.77], [2.06, 16.61, 30.24], [0.02, 17.4, 28.2], [0.01, 14.76, 27.63]], "relaxed_positions_A": [[2.05, 3.99, 6.59], [2.04, 1.73, 7.33], [2.05, 7.84, 7.34], [4.09, 4.74, 7.28], [4.09, 2.58, 8.05], [2.05, 1.25, 9.54], [4.09, 7.96, 10.23], [2.06, 5.01, 10.24], [4.09, 2.04, 10.35], [2.05, 8.82, 11.03], [0.0, 7.43, 12.49], [0.0, 5.2, 13.21], [2.05, 2.24, 13.24], [2.05, 8.26, 13.28], [2.05, 6.03, 13.99], [4.1, 4.63, 15.48], [0.0, 2.39, 16.19], [0.0, 8.41, 16.23], [2.05, 5.46, 16.26], [2.05, 3.22, 16.97], [4.1, 1.82, 18.47], [2.05, 8.56, 19.18], [0.0, 5.61, 19.21], [2.05, 2.65, 19.25], [2.05, 0.42, 19.96], [2.05, 8.01, 21.45], [2.05, 5.8, 22.15], [0.0, 2.83, 22.25], [4.1, 8.86, 22.22], [0.0, 6.62, 22.93], [2.05, 5.26, 24.46], [2.05, 3.04, 25.09], [0.0, -0.03, 25.06], [0.0, 6.16, 25.2], [0.0, 3.87, 25.87], [4.09, 12.96, 6.59], [4.09, 10.71, 7.33], [0.0, 16.82, 7.34], [2.04, 13.72, 7.28], [2.04, 11.56, 8.05], [4.1, 10.22, 9.54], [2.04, 16.93, 10.23], [0.01, 13.99, 10.24], [2.04, 11.02, 10.35], [4.1, 17.8, 11.03], [2.05, 16.41, 12.49], [2.05, 14.17, 13.21], [0.0, 11.22, 13.24], [0.0, 17.24, 13.28], [0.0, 15.0, 13.99], [2.05, 13.6, 15.48], [2.05, 11.37, 16.19], [2.05, 17.39, 16.23], [0.0, 14.43, 16.26], [0.0, 12.2, 16.97], [2.05, 10.8, 18.47], [0.0, 17.54, 19.18], [2.05, 14.58, 19.21], [0.0, 11.63, 19.25], [0.0, 9.39, 19.96], [0.0, 16.95, 21.44], [4.1, 14.72, 22.15], [2.05, 11.76, 22.18], [2.05, 17.75, 22.25], [2.05, 15.53, 22.94], [0.0, 14.1, 24.39], [4.1, 11.94, 25.06], [2.05, 8.99, 25.15], [2.05, 14.88, 25.26], [2.05, 12.63, 25.75], [0.01, 10.79, 49.39], [0.0, 7.48, 49.33], [2.05, 7.62, 47.45], [2.06, 10.6, 47.52], [0.01, 10.62, 45.1], [0.01, 7.4, 45.08], [2.06, 7.54, 43.05], [2.06, 10.54, 43.05], [0.01, 10.54, 40.91], [0.01, 7.54, 40.91], [2.06, 7.54, 38.78], [2.06, 10.54, 38.78], [0.01, 10.54, 36.64], [0.01, 7.54, 36.64], [2.06, 7.54, 34.5], [2.06, 10.54, 34.5], [0.01, 10.54, 32.26], [0.01, 7.61, 32.39], [2.06, 7.31, 30.17], [2.06, 10.27, 29.89], [0.01, 9.78, 27.97], [0.01, 7.11, 28.13], [0.01, 4.81, 49.39], [0.0, 1.5, 49.33], [2.05, 1.64, 47.45], [2.06, 4.62, 47.52], [0.01, 4.64, 45.1], [0.01, 1.42, 45.08], [2.06, 1.56, 43.05], [2.06, 4.55, 43.05], [0.01, 4.55, 40.91], [0.01, 1.56, 40.91], [2.06, 1.56, 38.78], [2.06, 4.55, 38.78], [0.01, 4.55, 36.64], [0.01, 1.56, 36.64], [2.06, 1.56, 34.5], [2.06, 4.55, 34.5], [0.01, 4.68, 32.44], [0.01, 1.58, 32.47], [2.06, 1.65, 30.62], [2.05, 4.44, 30.48], [0.0, 3.76, 28.2], [2.05, 1.85, 27.72], [0.01, 16.78, 49.39], [0.0, 13.46, 49.33], [2.05, 13.61, 47.45], [2.06, 16.58, 47.52], [0.01, 16.61, 45.1], [0.01, 13.38, 45.08], [2.06, 13.53, 43.05], [2.06, 16.52, 43.05], [0.01, 16.52, 40.91], [0.01, 13.53, 40.91], [2.06, 13.53, 38.78], [2.06, 16.52, 38.78], [0.01, 16.52, 36.64], [0.01, 13.53, 36.64], [2.06, 13.53, 34.5], [2.06, 16.52, 34.5], [0.01, 16.33, 32.36], [0.01, 13.53, 32.15], [2.06, 13.88, 29.63], [2.06, 16.58, 30.26], [0.01, 17.41, 28.21], [0.01, 14.73, 27.71]], "largest_force_eV_per_A": 0.025}, "notes_on_the_results": {"warnings": ["Spin–orbit coupling may close or invert PbS's gap, so its edges may be out by a few tenths of an eV.", "The joined cell has rearranged, moving an atom of S in PbS by 2.1 Å, and another search could end elsewhere.", "The comparison with measurements had no search of the whole zone, and took every spin–orbit shift from r²SCAN, so it doesn't test how the edges of PbS are found here."]}, "run_times": ["structure search with the learned potential PET-MAD and D3 (136 atoms): 297 s on 16 vCPUs (AMD EPYC).", "r²SCAN+rVV10 potentials and edges of a bulk crystal in our DFT code, 2 runs (2 to 5 atoms): 4 to 5 s each on 16 vCPUs (AMD EPYC).", "HSE06 band edges of a bulk crystal in our DFT code, 2 runs (2 to 5 atoms): 8 to 9 s each on 16 vCPUs (AMD EPYC).", "r²SCAN+rVV10 relaxation of a slab in our DFT code, 3 runs (66 to 136 atoms): 62 to 1,057 s each on 16 vCPUs (AMD EPYC).", "r²SCAN+rVV10 single point of a slab in our DFT code, 3 runs (66 to 136 atoms): 47 to 306 s each on 16 vCPUs (AMD EPYC, Intel Xeon).", "HSE06 band edges of Th₂N₂Te, at listed points and over the zone, in our DFT code (5 atoms): 20 s on 16 vCPUs (AMD EPYC).", "HSE06 band edges of PbS, at listed points and over the zone, in our DFT code (2 atoms): 9 s on 16 vCPUs (AMD EPYC).", "HSE06 band edges of PbS over the zone, without and with spin–orbit coupling, each started from r²SCAN, in our DFT code (2 atoms): 54 s on 16 vCPUs (Intel Xeon)."]}